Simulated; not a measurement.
{"formula": "FrFeSe2", "space_group": "C2/c", "property": "effective masses", "method": {"name": "r²SCAN+rVV10 without spin–orbit coupling or phonons, as the bare bands' conductivity masses, averaged over each edge's carriers at 300 K", "program": "The DFT code and BoltzTraP2 26.3.1", "known_error": "We have no test on magnets or on bands as narrow as its electrons', whose masses depend strongly on the functional, and whose real carriers often hop as small polarons."}, "notes": ["A carrier's mass is the harmonic mean over directions.", "The distance to the next band is the least at one k-point, among the states within 0.1 eV of the edge.", "Spin–orbit coupling on its heavy atoms can change the masses markedly.", "The moments are held in their order, which a real crystal may have lost at 300 K. Another order, even of nearly the same energy, can halve or double a heavy mass.", "Coordinates of k are in the reciprocal axes of the conventional cell.", "The remaining notes are on the crystal's structure and ground state.", "Nearly all the compounds of Fr from which the hull is built are copies of like elements' compounds, so a missing competing phase is likelier than usual.", "Without a U, the gap in r²SCAN+rVV10 of a compound with moments on an open d shell can be several times too narrow.", "r²SCAN+rVV10 can choose the wrong magnetic order, or give one to a crystal that really has none."], "caution": "Some of these results are doubtful; see the notes after them.", "values": {"electron_mass_mₑ": 4.8, "electron_masses_by_direction_mₑ": {"along c": 2.1, "normal to the bc plane": 9.3, "along b": 26}, "electron_density_of_states_mass_mₑ": 5.3, "effective_density_of_conduction_states_at_300_K_per_cm3": 3e+20, "conduction_bottom_at": "zone-boundary point k = (0, 1, 0)", "distance_to_the_next_conduction_band_of_its_spin_eV": 0.03, "hole_mass_mₑ": 1.2, "hole_masses_by_direction_mₑ": {"at 11° from c": 0.67, "along b": 1.2, "at 11° from the normal to the bc plane": 4.0}, "hole_density_of_states_mass_mₑ": 1.6, "effective_density_of_valence_states_at_300_K_per_cm3": 5e+19, "valence_top_at": "zone-boundary point k = (0, 0, 0.5)", "distance_to_the_next_valence_band_of_its_spin_eV": 0.1}, "structure": {"cell": {"a": 7.778, "b": 12.704, "c": 5.764, "beta": 111.57}, "sites": [["Fr", "4e", 0, 0.144, 0.25], ["Fe", "4e", 0, 0.5011, 0.25], ["Se", "8f", 0.1833, 0.3959, 0.0924]], "relaxed_in": "r²SCAN+rVV10", "starting_structure": "a guess, made by putting other elements into another crystal's structure, with its cell estimated from like compounds, by learned potentials and a fit to DFT's volumes"}, "ground_state": {"method": "r²SCAN+rVV10", "program": "dft", "energy_above_hull_meV_per_atom": 0, "magnetic_order": "antiferromagnetic"}, "notes_on_the_results": {"notes": ["HSE06 puts the conduction bottom at zone-boundary point k = (0.5, 0.5, 0), so the electrons' masses may differ from these.", "The gap of these bands, 1.17 eV, is well under HSE06's, 2.17, but HSE06 can overstate the gaps of such compounds, so either may be the nearer."]}, "run_times": {"this_property": ["r²SCAN+rVV10 single point with band energies, 5 runs (8 atoms, 150 k-points, spin-polarised): from 65 s (bands at 267 k-points) to 4.8 min (bands at 320 k-points) on 16 vCPUs, summing to 13 min.", "BoltzTraP2, band interpolation and Boltzmann transport (8 atoms, 14 bands, 587 irreducible k-points): 7 s on 4 vCPUs (AMD EPYC).", "Together these used 3.5 vCPU-hours."]}}